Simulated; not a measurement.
{"formula": "GdBr2F", "space_group": "P6_3/mmc", "property": "effective masses", "method": {"name": "r²SCAN+rVV10 without spin–orbit coupling or phonons, as the bare bands' conductivity masses, averaged over each edge's carriers at 300 K", "program": "The DFT code and BoltzTraP2 26.3.1"}, "notes": ["A carrier's mass is the harmonic mean over directions.", "The distance to the next band is the least at one k-point, among the states within 0.1 eV of the edge.", "A density-of-states mass is that of one band with both spins which would hold as many carriers.", "Spin–orbit coupling on its heavy atoms can change the masses markedly.", "The moments are held in their order, which a real crystal may have lost at 300 K. Another order, even of nearly the same energy, can halve or double a heavy mass.", "Values are capped at 50 mₑ. A heavier mass is only rough, and the interpolation's noise can make it far too light.", "The remaining notes are on the crystal's structure and ground state.", "The gap of a halide in r²SCAN+rVV10 is typically 25 to 35% too narrow, by our tests.", "r²SCAN+rVV10 can choose the wrong magnetic order, or give one to a crystal that really has none."], "caution": "Some of these results are doubtful; see the notes after them.", "values": {"electron_mass_mₑ": "over 50", "electron_masses_by_direction_mₑ": {"in the ab plane": "over 50", "along c": "over 50"}, "electron_density_of_states_mass_mₑ": "over 50", "conduction_bottom_at": "M", "distance_to_the_next_conduction_band_of_its_spin_eV": 0.0, "distance_to_the_conduction_bottom_of_the_other_spin_eV": 0.68, "hole_mass_mₑ": 1.1, "hole_masses_by_direction_mₑ": {"in the ab plane": 3.1, "along c": 0.49}, "hole_density_of_states_mass_mₑ": 1.2, "effective_density_of_valence_states_at_300_K_per_cm3": 3.5e+19, "valence_top_at": "Γ", "distance_to_the_next_valence_band_of_its_spin_eV": 0.12, "distance_to_the_valence_top_of_the_other_spin_eV": 0.03}, "structure": {"cell": {"a": 4.011, "c": 13.957}, "sites": [["Gd", "2b", 0, 0, 0.25], ["Br", "4f", "1/3", "2/3", 0.6117], ["F", "2c", "1/3", "2/3", 0.25]], "relaxed_in": "r²SCAN+rVV10", "starting_structure": "a guess, made by putting other elements into another crystal's structure, and relaxing or resizing it with learned potentials"}, "ground_state": {"method": "r²SCAN+rVV10", "program": "dft", "energy_above_hull_meV_per_atom": 0, "magnetic_order": "ferromagnetic", "kind_of_order_is_decided_in_this_method": false}, "notes_on_the_results": {"notes": ["Electrons, whose edge lies at M: 150 mₑ in the ab plane and 1700 along c, with a harmonic mean of 210. Their density-of-states mass, that of one band with both spins which would hold as many carriers as all their valleys do, is 51 mₑ. Two bands of one spin meet at the edge, to within 5 meV. The other spin's edge lies about 0.68 eV higher.", "HSE06 puts the conduction bottom at Γ, so the electrons' masses may differ from these.", "The conduction bottom is probably gadolinium's empty 4f level, as it chiefly was in 161 of the 162 similar crystals with such heavy electrons whose edges we analysed. The electrons' masses then depend strongly on where that level falls, and in one repeat a second code's was nearly three times as heavy.", "The remaining notes are on the crystal's structure and ground state.", "The magnetic order is undecided, since the lowest states are too close to rank with confidence."], "on_the_method": {"known_error": "We have no test on magnets or on bands as narrow as its electrons', whose masses depend strongly on the functional, and whose real carriers often hop as small polarons."}}, "run_times": {"this_property": ["r²SCAN+rVV10 single point with band energies, 5 runs (8 atoms, 243 k-points, spin-polarised): from 9 s (bands at 28 k-points) to 29 s (bands at 320 k-points) on 16 vCPUs (Intel Xeon), summing to 80 s.", "r²SCAN+rVV10 single point with band energies, 2 runs (8 atoms, 243 k-points, spin-polarised): 23 s (bands at 3 k-points) and 23 s (bands at 1 k-point) on 4 vCPUs (Intel Xeon).", "BoltzTraP2, band interpolation and Boltzmann transport (8 atoms, 26 bands, 153 irreducible k-points): 31 s on 4 vCPUs (AMD EPYC).", "Together these used 26 vCPU-minutes."]}}